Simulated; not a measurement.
{"property": "how strain changes a point defect's energies", "host": "rutile SnO2", "formula": "SnO2", "defect": "Mn on a site of Sn", "symbol": "Mn_Sn", "method": "Plane-wave PAW DFT, in a supercell of 120 sites with one k-point away from Γ, Gaussian smearing of 0.01 eV and no symmetry, at 0 K and without vibrations, dispersion or spin–orbit coupling. Each charge starts from its own lowest site, structure and spin, which a search of many sites, rebonded shapes and random moves had found in r²SCAN and HSE06, without strain. HSE06 relaxed the atoms to 0.005 eV/Å without strain, and to 0.01 at each strain of the series. DD-r²SCAN and r²SCAN each moved the atoms again, without strain. Each method has its own lattice and elastic constants, and its cutoff's middle is 510 eV in HSE06, 570 eV in DD-r²SCAN and 570 eV in r²SCAN. DD-r²SCAN is a dielectric-dependent global hybrid on r²SCAN, whose 24.3% of exact exchange is the inverse of r²SCAN's optical permittivity. G₀W₀ gives only the slope of the host's gap, on r²SCAN's orbitals and lattice and among 4×4×4 k-points, and warned that its gap or screening isn't converged. Each relaxed cell was searched for lower electronic states, with an open shell's net spin held. A strained one starts from the unstrained structure and magnetic order, so another form may come lower under strain. Dipoles come from the stress less the perfect supercell's, averaged over the defect's own symmetry. Charged formation energies have Kumagai and Oba's correction, with r²SCAN's static permittivity and its slope in the strain. Their dipoles take the band edge's own slope, in place of the program's estimated offset.", "known_error": "Against measurements, and as a share of their mean size, HSE06 missed the volumes of 12 dopants in Si, Ge, GaAs and diamond by 20% on average, the pressure shifts of 16 levels in Si, Ge, GaAs and InP by 19%, and the traceless dipoles of 6 defects in Si and diamond by 26%, with every clear sign right. Most of those levels' shifts are largely the band's own. No other host was checked, and so no oxide or nitride.", "definitions": "Strain and stress are positive in tension. The conventional cell's a lies along x and its b in the plane of x and y, and tensors are listed as xx, yy, zz, yz, xz and xy. The elastic dipole is minus the formation energy's slope in the strain, with the atoms' chemical potentials fixed. The relaxation volume is that energy's slope in the pressure, where 1 Å³ is 6.24 meV/GPa. It's the crystal's change of volume at a fixed number of sites. An atom's listed neighbours are only its nearest, and may leave out bonds that are over about a tenth longer. A charged defect's values depend on where its electrons go, and have the Fermi level tied to the valence band's top unless they name the conduction band. Where a strain splits either edge, dipoles and slopes take its mean, while the series takes the highest valence state and the lowest conduction one. Under biaxial strain the crystal is a film on the named plane with a free face, and under uniaxial stress a bar along the named direction with free sides, both by linear elasticity. The values hold only for the printed form and its copies under the host's symmetry. Any form on an unlike site or along an unlike bond wasn't strained, though it can lie close in energy and have slopes of the other sign.", "notes": ["All the methods share a supercell and k-point that needn't have the host's symmetry. Where an unpaired electron has nearly equal orbitals to choose from, that can pick one or turn the dipole.", "At a biaxial strain of +1% in HSE06, the charge -1 may have changed its form, as its energy is 36 meV lower than the stresses account for.", "At some strains the program doubted the state or energy of the charge -1 (changed_orbitals)."], "host_crystal": {"space_group": "P4_2/mnm", "a_b_c_Å": {"HSE06": [4.755, 4.755, 3.188], "DD-r²SCAN": [4.721, 4.721, 3.172], "r²SCAN": [4.76, 4.76, 3.201]}, "volume_per_atom_Å3": {"HSE06": 12.01, "DD-r²SCAN": 11.78, "r²SCAN": 12.08}, "bulk_modulus_GPa": {"HSE06": 206, "DD-r²SCAN": 227, "r²SCAN": 203}, "elastic_constants_in_HSE06_GPa": {"C11": 259, "C12": 173, "C13": 155, "C33": 454, "C44": 101, "C66": 206}, "band_gap_eV": {"HSE06": 2.94, "DD-r²SCAN": 4.32, "r²SCAN": 1.78}, "gap_under_pressure_meV_per_GPa": {"HSE06": 55.0, "DD-r²SCAN": 53.7, "r²SCAN": 53.5, "G₀W₀": 69.0}, "dipole_to_add_per_unit_charge_for_the_conduction_band_in_HSE06_eV": [10.5, 10.5, 15.2, 0.0, 0.0, 0.0]}, "states": [{"charge": 1, "net_spin_μB": 4, "structure_in_HSE06": {"point_group_within_0.04_Å": "mm2", "in_words": "One Mn has 6 O at 1.84 to 2.05 Å, and lies 0.15 Å from a site of Sn, which in the perfect crystal has 6 neighbours at a mean 2.06 Å. The largest moments, in μB, are 2.85 on Mn and 0.81 on O.", "nearest_atoms_Å": ["Mn 0.00 0.00 0.00", "O 1.30 1.30 0.00", "O -0.97 0.78 1.45", "O 0.78 -0.97 -1.45", "O 0.78 -0.97 1.45", "O -0.97 0.78 -1.45", "O -1.45 -1.45 0.00"]}, "Bader_charges_and_volumes_in_HSE06": "Mn +2.10 e and 6.9 Å³; the perfect host's O -1.32 e and 13.1 Å³; the perfect host's Sn +2.64 e and 9.8 Å³", "elastic_dipole_eV": {"HSE06": [-9.1, -9.1, -11.3, 0.0, 0.0, 3.0], "DD-r²SCAN": [-9.5, -9.5, -11.6, 0.0, 0.0, 3.6], "r²SCAN": [-10.1, -10.1, -13.5, 0.0, 0.0, -0.9]}, "relaxation_volume_Å3": {"HSE06": -7.4, "DD-r²SCAN": -7.0, "r²SCAN": -8.4}, "relaxation_volume_with_the_Fermi_level_at_the_conduction_band_Å3": {"HSE06": 1.4, "DD-r²SCAN": 1.6, "r²SCAN": 0.1}, "slopes_of_the_formation_energy": {"meV_per_%_of_biaxial_strain": {"(0 0 1)": {"HSE06": 105, "DD-r²SCAN": 110, "r²SCAN": 107}}, "meV_per_%_of_strain_under_uniaxial_stress": {"[1 0 0]": {"HSE06": 22, "DD-r²SCAN": 22, "r²SCAN": 22}}}}, {"charge": 0, "net_spin_μB": 3, "structure_in_HSE06": {"point_group_within_0.04_Å": "mmm", "in_words": "One Mn has 6 O at 1.93 to 1.95 Å, and lies on a site of Sn, which in the perfect crystal has 6 neighbours at a mean 2.06 Å. The largest moments, in μB, are 2.93 on Mn.", "nearest_atoms_Å": ["Mn 0.00 0.00 0.00", "O -0.88 0.88 1.47", "O 0.88 -0.88 -1.48", "O 0.88 -0.88 1.48", "O -0.88 0.88 -1.48", "O -1.38 -1.38 0.00", "O 1.38 1.38 0.00"]}, "Bader_charges_and_volumes_in_HSE06": "Mn +2.11 e and 7.0 Å³", "elastic_dipole_eV": {"HSE06": [-10.7, -10.7, -14.5, 0.0, 0.0, -0.9], "DD-r²SCAN": [-11.3, -11.3, -15.2, 0.0, 0.0, -1.0], "r²SCAN": [-10.4, -10.4, -14.0, 0.0, 0.0, -0.8]}, "relaxation_volume_Å3": {"HSE06": -8.8, "DD-r²SCAN": -8.5, "r²SCAN": -8.7}, "slopes_of_the_formation_energy": {"meV_per_%_of_biaxial_strain": {"(0 0 1)": {"HSE06": 114, "DD-r²SCAN": 121, "r²SCAN": 110}}, "meV_per_%_of_strain_under_uniaxial_stress": {"[1 0 0]": {"HSE06": 24, "DD-r²SCAN": 24, "r²SCAN": 22}}}}, {"charge": -1, "net_spin_μB": 4, "structure_in_HSE06": {"point_group_within_0.04_Å": "2/m", "in_words": "One Mn has 6 O at 1.95 to 2.11 Å, and lies on a site of Sn, which in the perfect crystal has 6 neighbours at a mean 2.06 Å. The largest moments, in μB, are 3.70 on Mn.", "nearest_atoms_Å": ["Mn 0.00 0.00 0.00", "O -0.87 0.88 1.51", "O 0.87 -0.88 -1.51", "O -1.44 -1.44 0.00", "O 1.44 1.44 0.00", "O 0.95 -0.95 1.63", "O -0.95 0.95 -1.63"]}, "Bader_charges_and_volumes_in_HSE06": "Mn +1.94 e and 7.9 Å³", "elastic_dipole_eV": {"HSE06": [-2.7, -2.7, -5.0, -2.6, 2.6, 0.9], "DD-r²SCAN": [-3.6, -3.6, -4.3, -2.6, 2.6, -0.3], "r²SCAN": [-2.2, -2.2, -5.5, -2.3, 2.3, 1.4]}, "relaxation_volume_Å3": {"HSE06": -2.4, "DD-r²SCAN": -2.6, "r²SCAN": -2.2}, "relaxation_volume_with_the_Fermi_level_at_the_conduction_band_Å3": {"HSE06": -11.2, "DD-r²SCAN": -11.2, "r²SCAN": -10.8}, "slopes_of_the_formation_energy": {"meV_per_%_of_biaxial_strain": {"(0 0 1)": {"HSE06": 21, "DD-r²SCAN": 43, "r²SCAN": 6}}, "meV_per_%_of_strain_under_uniaxial_stress": {"[1 0 0]": {"HSE06": 4, "DD-r²SCAN": 8, "r²SCAN": 1}}}}], "levels": [{"transition": "(+1/0)", "notes": ["In r²SCAN it lies outside the gap."], "above_the_valence_band_eV": {"HSE06": 0.28, "DD-r²SCAN": 0.88, "r²SCAN": -0.14}, "growth_of_its_distance_from_the_valence_band_meV_per_GPa": {"HSE06": -9, "DD-r²SCAN": -9, "r²SCAN": -2}, "growth_of_its_distance_from_the_conduction_band_meV_per_GPa": {"HSE06": 64, "DD-r²SCAN": 63, "r²SCAN": 55}}, {"transition": "(0/-1)", "notes": ["In r²SCAN it lies outside the gap."], "above_the_valence_band_eV": {"HSE06": 2.42, "DD-r²SCAN": 2.9, "r²SCAN": 2.14}, "growth_of_its_distance_from_the_valence_band_meV_per_GPa": {"HSE06": 40, "DD-r²SCAN": 36, "r²SCAN": 40}, "growth_of_its_distance_from_the_conduction_band_meV_per_GPa": {"HSE06": 15, "DD-r²SCAN": 17, "r²SCAN": 13}}], "agreement_of_the_methods": "Each of the defect's volumes and slopes has 3 methods. Of the 15 that aren't close to zero, they agree on every sign, and their range is a median 14% of the largest size. They agree on the order of the charges' volumes.", "series_in_HSE06": {"hydrostatic_pressure": {"volume_change_%": [-1.5, 0.0, 1.5], "pressure_GPa": [3.22, 0.0, -2.96], "band_gap_eV": [3.117, 2.944, 2.778], "charge_+1": {"change_in_formation_energy_meV": [-147, 0, 136], "the_same_at_the_conduction_band_meV": [25, 0, -30], "mean_distance_from_Mn_to_its_6_nearest_O_Å": [1.914, 1.924, 1.934]}, "charge_0": {"change_in_formation_energy_meV": [-175, 0, 164], "mean_distance_from_Mn_to_its_6_nearest_O_Å": [1.926, 1.936, 1.947]}, "charge_-1": {"change_in_formation_energy_meV": [-56, 0, 14], "mean_distance_from_Mn_to_its_6_nearest_O_Å": [2.021, 2.032, 2.039]}, "(+1/0)_above_the_valence_band_eV": [0.256, 0.283, 0.311], "(0/-1)_above_the_valence_band_eV": [2.54, 2.421, 2.271]}, "biaxial_strain_on_(0 0 1)": {"strain_%": [-2.0, -1.0, 0.0, 1.0, 2.0], "stress_GPa": [-6.99, -3.38, 0.0, 3.14, 6.02], "volume_change_per_unit_strain": 1.32, "band_gap_eV": [3.184, 3.058, 2.944, 2.844, 2.76], "rise_of_the_valence_top_beyond_its_mean_slope_meV": [-8, -2, 0, -2, -9], "charge_+1": {"change_in_formation_energy_meV": [-237, -111, 0, 96, 176], "the_same_at_the_conduction_band_meV": [2, 2, 0, -4, -8], "mean_distance_from_Mn_to_its_6_nearest_O_Å": [1.91, 1.917, 1.924, 1.931, 1.938]}, "charge_0": {"change_in_formation_energy_meV": [-253, -120, 0, 108, 203], "mean_distance_from_Mn_to_its_6_nearest_O_Å": [1.922, 1.929, 1.936, 1.943, 1.95]}, "charge_-1": {"change_in_formation_energy_meV": [-147, -56, 0, -59, -123], "mean_distance_from_Mn_to_its_6_nearest_O_Å": [2.019, 2.026, 2.032, 2.036, 2.046]}, "(+1/0)_above_the_valence_band_eV": [0.268, 0.274, 0.283, 0.295, 0.309], "(0/-1)_above_the_valence_band_eV": [2.527, 2.485, 2.421, 2.255, 2.096]}, "uniaxial_stress_along_[1 0 0]": {"strain_%": [-1.0, 0.0, 1.0], "stress_GPa": [-1.34, 0.0, 1.36], "volume_change_per_unit_strain": 0.27, "band_gap_eV": [2.968, 2.944, 2.923], "charge_+1": {"change_in_formation_energy_meV": [-25, 0, 19], "the_same_at_the_conduction_band_meV": [-1, 0, -2], "mean_distance_from_Mn_to_its_6_nearest_O_Å": [1.922, 1.924, 1.926]}, "charge_0": {"change_in_formation_energy_meV": [-24, 0, 24], "mean_distance_from_Mn_to_its_6_nearest_O_Å": [1.935, 1.936, 1.938]}, "charge_-1": {"change_in_formation_energy_meV": [-4, 0, -11], "mean_distance_from_Mn_to_its_6_nearest_O_Å": [2.031, 2.032, 2.029]}, "(+1/0)_above_the_valence_band_eV": [0.285, 0.283, 0.288], "(0/-1)_above_the_valence_band_eV": [2.441, 2.421, 2.386]}}, "run_times": ["HSE06 relaxation and search for lower states of the perfect supercell, in the DFT code (120 atoms): 27 s on one H200.", "HSE06 relaxation and search for lower states, in the DFT code, 4 runs (120 atoms): 26 to 44 s each on one H100.", "HSE06 relaxations and searches for lower states under strain of the perfect supercell, in the DFT code, 2 runs (120 atoms): 42 to 43 s each on one H200.", "HSE06 relaxations and searches for lower states under strain of the perfect supercell, in the DFT code (120 atoms): 67 s on one H100.", "HSE06 relaxations and searches for lower states under strain, in the DFT code, 3 runs (120 atoms): 169 to 292 s each on one H100.", "DD-r²SCAN relaxation and search for lower states of the perfect supercell, in the DFT code (120 atoms): 31 s on one H200.", "DD-r²SCAN relaxation and search for lower states, in the DFT code, 3 runs (120 atoms): 43 to 51 s each on one H100.", "r²SCAN relaxation and search for lower states of the perfect supercell, in the DFT code (120 atoms): 69 s on 8 vCPUs (AMD EPYC).", "r²SCAN relaxation and search for lower states, in the DFT code, 3 runs (120 atoms): 204 to 634 s each on 8 vCPUs (Intel Xeon)."]}